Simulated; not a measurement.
{"formula": "YInS3", "space_group": "Ama2", "property": "dielectric response", "method": {"name": "r²SCAN perturbation theory for the field, and r²SCAN+rVV10 finite displacements for the vibrations, at 0 K", "program": "dft", "known_error": "In our tests against measurements, in r²SCAN, electronic permittivities of main-group and closed-shell compounds were typically 4% too high (65 crystals), and static ones under 20 were 4% off (85, mostly measured at room temperature)."}, "notes": ["The indices and the reflectance, at normal incidence, hold well below the gap and above the vibrations, and the polarisability is by Clausius and Mossotti's relation. A single permittivity is a mean over directions, and the single index and the reflectance follow from the mean electronic permittivity. The principal indices are listed lowest first, and the birefringence is their spread.", "Tensors have x along a and y in the plane of a and b, and a Born tensor is that of the atom at its site's listed position, with a row for each direction of the field. An element's sites are numbered in the structure's order.", "The listed frequencies are harmonic, at Γ and transverse, with each degenerate set given once. Stability away from Γ wasn't calculated.", "The remaining notes are on the crystal's structure and ground state.", "The gap in r²SCAN+rVV10 is typically 20 to 30% too narrow, by our tests."], "caution": "Some of these results are doubtful; see the notes after them.", "structure": {"cell": {"a": 4.044, "b": 20.574, "c": 6.527}, "sites": [["Y", "4b", 0.25, 0.1706, 0], ["In", "4b", 0.25, 0.3838, 0.0576], ["S", "4b", 0.25, 0.0697, 0.7198], ["S", "4b", 0.25, 0.2763, 0.2554], ["S", "4b", 0.25, 0.3911, 0.6892]], "relaxed_in": "r²SCAN+rVV10", "starting_structure": "a guess, made by putting other elements into a known structure and scaling its cell"}, "values": {"static_permittivity": 9.65, "electronic_permittivity": 5.07, "ionic_permittivity": 4.58, "refractive_index": 2.25, "principal_refractive_indices": [2.059, 2.333, 2.35], "birefringence": 0.291, "reflectance_below_the_gap": 0.148, "electronic_polarisability_Å3_per_formula_unit": 18.7, "static_permittivity_tensor": [[11.5, 0, 0], [0, 6.47, 0], [0, 0, 11.0]], "electronic_permittivity_tensor": [[5.45, 0, 0], [0, 4.24, 0], [0, 0, 5.52]], "born_charges_e": [{"site": "Y", "mean": 3.6, "tensor": [[4.2, 0, 0], [0, 2.59, 0.7], [0, 0.01, 4.03]]}, {"site": "In", "mean": 2.75, "tensor": [[3.07, 0, 0], [0, 1.99, 0.16], [0, -0.15, 3.18]]}, {"site": "S1", "mean": -1.91, "tensor": [[-2.59, 0, 0], [0, -1.3, -0.2], [0, -0.4, -1.83]]}, {"site": "S2", "mean": -2.3, "tensor": [[-2.18, 0, 0], [0, -2.26, -0.3], [0, -0.56, -2.47]]}, {"site": "S3", "mean": -2.14, "tensor": [[-2.49, 0, 0], [0, -1.02, -0.38], [0, -0.76, -2.91]]}], "infrared_active_frequencies_cm-1": [46, 54, 72, 75, 99, 117, 146, 186, 199, 205, 214, 229, 231, 234, 248, 273, 289, 303, 304, 320, 355, 357], "permittivity_that_each_adds": [0.04, 0.01, 0.09, 0.01, 0.04, 0.01, 0.05, 0.87, 0.7, 0.01, 0.29, 0.2, 0.88, 0.05, 0.5, 0.07, 0.0, 0.09, 0.25, 0.23, 0.19, 0.0], "other_optical_frequencies_cm-1": [43, 76, 192, 232, 314], "highest_polar_longitudinal_frequency_cm-1": 388}, "ground_state": {"method": "r²SCAN+rVV10", "program": "dft", "energy_above_hull_meV_per_atom": 71, "magnetic_order": "none"}, "notes_on_the_results": {"notes": ["Light that passes straight through the layers has indices of 2.333 and 2.350, which differ by 0.017.", "For a field straight across the layers the static permittivity is 6.47. Of the 4.58 that the ions add to the mean permittivity, 0.88 comes from the vibration at 231 cm⁻¹ (kinetic energy 78% S and 21% Y), 0.87 from that at 186 cm⁻¹ (85% S and 14% Y) and 0.70 from that at 199 cm⁻¹ (69% S and 30% Y). The polar vibrations' mean frequency, weighted by what each adds and taken over inverse squares, is 199 cm⁻¹. That leaves out those under 72 cm⁻¹, which together add only 0.05.", "The lowest optical vibration's kinetic energy is 40% In, 33% Y and 27% S, and the highest one's 90% S.", "In this method a strain lowers the structure's energy, so it is mechanically unstable, and these values are for it undistorted."]}, "run_times": {"this_property": ["r²SCAN+rVV10 finite-difference Γ-point phonons with their ground state (10 atoms, 60 k-points): 98 s on 16 vCPUs (Intel Xeon).", "r²SCAN DFPT permittivity and Born charges with their ground state (10 atoms, 60 k-points, further k-points of its own for the field's response): 17 s on 16 vCPUs (Intel Xeon).", "Together these used 31 vCPU-minutes."]}}